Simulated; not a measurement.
{"formula": "W2Rh3B5", "space_group": "Imm2", "property": "plasma frequency and Fermi velocity", "method": {"name": "r²SCAN", "program": "The DFT code and BoltzTraP2 26.3.1", "known_error": "In our tests on 28 metals, its plasma frequencies missed the measured ones by 13% in the median and were mostly too high, most of all in the magnets Fe and FeSn, at 1.7 and 2.6 times the measured."}, "notes": ["BoltzTraP2 interpolated the bands from 363 irreducible k-points. The sums over the Fermi surface are at 300 K, without spin–orbit coupling. The plasma frequency is Drude's, unscreened. All electrons are taken to have one mean free path λ, which isn't calculated. Correlations that make electrons heavier are left out."], "values": {"plasma_frequency_eV": 3.97, "rms_fermi_velocity_1e5_m_per_s": 4.29, "resistivity_times_mean_free_path_1e-16_ohm_m2": 14.3, "lowest_plasma_frequency_eV": 3.57, "highest_plasma_frequency_eV": 4.3, "resistivity_times_mean_free_path_along_best_axis_1e-16_ohm_m2": 11.2, "resistivity_times_mean_free_path_along_worst_axis_1e-16_ohm_m2": 17.5}, "structure": {"cell": {"a": 2.871, "b": 15.602, "c": 4.697}, "sites": [["W", "4d", 0, 0.3488, 0], ["Rh", "2a", 0, 0, 0.4957], ["Rh", "4d", 0, 0.0933, 0.9948], ["B", "2b", 0, 0.5, 0.3337], ["B", "4d", 0, 0.22, 0.1977], ["B", "4d", 0, 0.2213, 0.7996]], "relaxed_in": "r²SCAN", "starting_structure": "a guess, made by putting other elements into another crystal's structure, and relaxing or resizing it with learned potentials"}, "ground_state": {"method": "r²SCAN", "program": "dft", "energy_above_hull_meV_per_atom": 61, "magnetic_order": "none"}, "notes_on_the_results": {"notes": ["The plasma frequency is 4.30 eV along c, 4.00 along a and 3.57 along b, with a root mean square of 3.97. On their own k-mesh, these sums have 0.34 states per eV and atom at the Fermi level.", "The resistivity times λ is 11.2 × 10⁻¹⁶ Ω m² along c, 15.5 along a and 17.5 along b, with a harmonic mean of 14.3."]}, "run_times": {"this_property": ["r²SCAN single point with band energies (10 atoms, 405 k-points, bands at 141 k-points): 16 s on 4 vCPUs (AMD EPYC).", "r²SCAN single point with band energies, 2 runs (10 atoms, 405 k-points): 13 s (bands at 363 k-points) and 28 s (bands at 320 k-points) on 16 vCPUs (AMD EPYC).", "BoltzTraP2, band interpolation and Boltzmann transport, 2 runs (10 atoms, 5 bands): 5 s (141 irreducible k-points) and 6 s (363 irreducible k-points) on 4 vCPUs (AMD EPYC).", "Together these used 13 vCPU-minutes."]}}